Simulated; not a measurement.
{"formula": "AgS", "space_group": "P6_3/mmc", "property": "Bader charges", "method": {"name": "r²SCAN, with Bader's analysis of the density", "program": "our DFT code", "known_error": "In our tests on over 100 crystals, our DFT code's and VASP's mean charges of an element differed by 0.01 e in the median, and by about 0.3 e at most, in perchlorates, where our DFT code's match a calculation with all the electrons."}, "notes": ["Sites are numbered by element in the order of the structure's list, and are given only where an element's atoms differ by 0.05 e or more.", "A Bader charge is not an oxidation state: in a salt it's usually smaller, and in an alloy it also counts how the atoms share the space.", "Our own script averages the atoms' charges, and gives any maximum of the density on a bond between two like atoms of a non-metal or metalloid to those atoms.", "Electrons between the atoms, as in an electride, count as an atom's unless the density has a maximum there."], "values": {"mean_charges_e": {"Ag": 0.45, "S": -0.45}, "charges_of_unlike_sites_e": {"S1": -0.69, "S2": -0.33}, "mean_basin_volumes_Å3": {"Ag": 21.4, "S": 22.8}}, "structure": {"cell": {"a": 4.169, "c": 17.628}, "sites": [["Ag", "2c", "1/3", "2/3", 0.25], ["Ag", "4f", "1/3", "2/3", 0.6041], ["S", "2d", "1/3", "2/3", 0.75], ["S", "4e", 0, 0, 0.0585]], "relaxed_in": "r²SCAN", "starting_structure": "a guess, made by putting other elements into another crystal's structure, and relaxing or resizing it with learned potentials"}, "ground_state": {"method": "r²SCAN", "program": "our DFT code", "energy_above_hull_meV_per_atom": 40, "magnetic_order": "none"}, "run_times": {"this_property": ["Our DFT code, r²SCAN single point with Bader charges (12 atoms, 432 k-points): 32 s on 4 vCPUs (Intel Xeon)."]}}